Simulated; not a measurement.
{"formula": "FrTaCl6", "space_group": "C2/c", "property": "orbital make-up of the electronic states", "method": {"name": "r²SCAN+rVV10, with Löwdin's projections of the states", "program": "our DFT code", "known_error": "In our tests on 61 crystals, our DFT code and VASP agreed within 0.05 eV on a centre and 1 point on a share nine times in ten, but another choice of orbitals often changes a share by 10 to 60% of itself, and typically moves a centre by 0.1 eV, or by 0.3 for an early metal's d and 0.7 for a metal's p."}, "notes": ["Our DFT code projects the states on free atoms' orbitals, made orthogonal by Löwdin's method, and our own script averages over energy, so counts and shares are approximate.", "A shell's centre is the mean energy of the middle 80% of its filled states, over all its element's atoms, and its marks are the means around their 10% and 90% points. Its count includes its share of the bonds, so a formally empty shell has one too.", "Energies are from the valence-band top, and states are counted down to −17 eV. A shell may have gaps between its marks, so its centre is a mean and needn't be a level. Weight in a distant band can pull a mark far out, and the centre too.", "The shares of the highest filled and the lowest empty state are means over any states that are degenerate with them. Those within 0.3 eV can differ, since a flatter band nearby can outweigh that state.", "The rest of the states lies in shells that aren't named, such as most elements' outer s, or in no orbital, as between the atoms. Most metals' empty p shells aren't projected on, so their neighbours' counts and shares take in part of that weight.", "These states are calculated without spin–orbit coupling, which would split Ta 5d.", "The remaining notes are on the crystal's structure and ground state.", "Nearly all the compounds of Fr from which the hull is built are copies of like elements' compounds, so a missing competing phase is likelier than usual.", "The gap of a halide in r²SCAN+rVV10 is typically 25 to 35% too narrow, by our tests."], "values": {"filled_shells": {"Ta 5d": {"electrons_per_atom": 3.2, "centre_eV": null, "lower_mark_eV": null, "upper_mark_eV": -2.2}, "Cl 3p": {"electrons_per_atom": 5.4, "centre_eV": -1.45, "lower_mark_eV": -3.3, "upper_mark_eV": -0.2}}, "shares_within_0.3_eV_of_the_valence_band_top_percent": {"Cl 3p": 99, "the rest": 1}, "shares_within_0.3_eV_of_the_conduction_band_bottom_percent": {"Ta 5d": 69, "Cl 3p": 26, "the rest": 5}, "shares_of_the_highest_filled_state_percent": {"Cl 3p": 99, "the rest": 1}, "shares_of_the_lowest_empty_state_percent": {"Ta 5d": 71, "Cl 3p": 20, "the rest": 10}}, "structure": {"cell": {"a": 12.214, "b": 6.292, "c": 12.313, "beta": 101.53}, "sites": [["Fr", "4e", 0, 0.1122, 0.25], ["Ta", "4c", 0.25, 0.25, 0], ["Cl", "8f", 0.0806, 0.3887, 0.8983], ["Cl", "8f", 0.1541, 0.0563, 0.5396], ["Cl", "8f", 0.2155, 0.4163, 0.1617]], "relaxed_in": "r²SCAN+rVV10", "starting_structure": "a guess, made by putting other elements into another crystal's structure, with its cell estimated from like compounds, by learned potentials and a fit to DFT's volumes"}, "ground_state": {"method": "r²SCAN+rVV10", "program": "our DFT code", "energy_above_hull_meV_per_atom": 0, "magnetic_order": "none"}, "notes_on_the_results": {"notes": ["Part of Ta 5d lies far down, among the s bands, which pull its lower mark down to −12.1 eV, and can pull its centre too, which comes out at −3.57 eV, so neither is given as a value."]}, "run_times": {"this_property": ["Our DFT code, r²SCAN+rVV10 single point with density of states (16 atoms, 75 k-points, 500-point k-mesh for the density of states): 64 s on 16 vCPUs (Intel Xeon)."]}}